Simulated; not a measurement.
{"material": "Pm-3m Cu₃Au(111) on Pbcm PbO(100)", "family": "metals on semiconductors and insulators", "design": {"substrate": "PbO", "film": "Cu3Au", "fit": 1}, "method": "One abrupt interface between two stoichiometric slabs in vacuum, at 0 K, with the film strained to the substrate. Indices are on the axes of each space group's standard setting. Each crystal was relaxed beforehand in r²SCAN+rVV10 in VASP. The learned potential PET-MAD ranked its faces and endings, and with D3 chose the arrangement, and but for magnetic metals and some other magnets set the film's thinning and inner displacements and each slab's far face, which DFT holds as they are. r²SCAN+rVV10 in our DFT code (PAW, 480 eV, dipole correction) relaxed up to 6 Å on each side of the interface, and the same atoms of each slab alone, for up to three pairs of endings. The values are those of the pair with the highest work of separation less the cost of its two cuts, which is the potential's less what the bare slabs gain in DFT. Band edges are those of the unstrained bulk crystals in HSE06, plus any spin–orbit shift from r²SCAN in VASP, lined up by the atoms' potentials in each slab's middle, and followed to the interface along any field there.", "check_against_measurements": {"summary": "The barriers were compared with published measurements on 249 pairs, whatever face was measured and with a pair's two barriers related by its measured gap, and were 0.45 eV off for electrons and 0.53 for holes (root mean square), with the largest misses on wide gaps. Their differences between two substrates under one metal beat predicting none, though for electrons only narrowly without the gaps of over 5 eV, but those between two metals on one substrate didn't: they were 0.44 eV off against 0.38, though 70% of those measured at 0.2 eV or more had the right sign. The works were compared with those of 62 pairs, mostly from liquid drops on ceramics or glass and then raised by 28% (the median by which the solid metals' calculated surface energies exceed their liquids' measured surface tensions), and were 0.76 J/m² too high on average, most of all on nitrides, SiC and diamond, and their differences were worse than predicting none (1.04 against 0.54 J/m²). The dipole is unchecked. Where two metals' barriers were calculated to differ by 0.65 eV or more, the measured difference was typically a third of that, so a ranking of metals is the calculation's, and may not hold in real contacts. The 25 electron barriers that were calculated at 0.6 eV or less, with 1.5 eV or more for holes, were 0.5 eV too low on average. About a fifth of the library was added after this comparison: most of its magnets, ordered alloys and semimetals, every crystal of over 24 atoms, and those with Pr, Nd or a noble gas. Eleven electron barriers with those metals, seven of them Cr's, were then 0.77 eV off, or 0.43 without Cr on BN, which was 2.2 eV too low. Three more were stopped unfinished.", "properties": {"electron barrier": {"bar": "missed, with an error in a change of substrate of 0.63 eV, against a bar of 0.40 and 1.31 for predicting no change", "least_change_taken_as_resolved": "0.65 eV"}, "hole barrier": {"bar": "missed, with an error in a change of substrate of 0.80 eV, against a bar of 0.40 and 1.71 for predicting no change", "least_change_taken_as_resolved": "0.8 eV"}}, "failed": {"a barrier's change between two metals on one substrate": "an error of 0.44 eV, against a bar of 0.40 and 0.38 for predicting no change", "work of separation": "an error in a change of 1.04 J/m², against a bar of 0.45 and 0.54 for predicting no change"}}, "known_limit": "Against measurements of liquid metals on crystals with a gap, this method's works of separation did worse than predicting no change. They are those of ideal, clean faces, and can be many times the measured ones, above all on diamond, SiC and nitrides.", "warnings": ["Nothing tests how far the two crystals would react in time, or whether this interface could be grown. Other faces, endings or oxygen contents can give very different values."], "substrate": {"formula": "PbO", "space_group": "Pbcm", "lattice_lengths_A": [5.915, 5.502, 4.724], "face": "(100)", "cells_in_the_ending": 1, "outer_planes_before_relaxing": "Pb₂, O₂ at 0.6 Å, O₂ at 2.2 Å, Pb₂ at 2.7 Å", "on_the_relaxed_bare_face": "each element's outermost atom lies at a depth of 0.0 Å for Pb and 0.6 Å for O", "hse06_gap_eV": 2.9, "r2scan_rvv10_gap_without_spin_orbit_coupling_eV": 2.45, "spin_orbit_coupling_included": true, "bare_ionisation_energy_eV": 5.44, "bare_electron_affinity_eV": 2.55}, "film": {"formula": "Cu3Au", "space_group": "Pm-3m", "lattice_lengths_A": [3.726, 3.726, 3.726], "face": "(111)", "cells_in_the_ending": 1, "outer_planes_before_relaxing": "Cu₃Au, Cu₃Au at 2.2 Å", "on_the_relaxed_bare_face": "each element's outermost atom lies at a depth of 0.0 Å for Au and 0.1 Å for Cu", "note": "The lattice lengths are the unstrained crystal's, and the bare levels the strained film's.", "bare_work_function_eV": 4.79}, "fit": "2 cells of Cu₃Au(111) on 2 of PbO(100), with [10-1] along [010], in 52.0 Å² and 112 atoms; the film is strained by +4.4% and +3.5% in the plane and −3.0% along its normal", "values": {"electron_barrier_eV": 0.93, "hole_barrier_eV": 1.97, "work_of_separation_J_per_m2": 0.79, "shortest_distance_across_A": 2.77, "interface_dipole_eV": 1.31}, "standard_errors": {}, "definitions": {"electron_barrier_eV": "The substrate's conduction edge less the Fermi level.", "hole_barrier_eV": "The Fermi level less the substrate's valence edge.", "work_of_separation_J_per_m2": "The energy to part the interface into two relaxed slabs, with the film still strained.", "shortest_distance_across_A": "The shortest distance between an atom of the substrate and one of the film.", "interface_dipole_eV": "How far joining raises the film's levels against the substrate's, from where a common vacuum level puts them."}, "search": ["the learned potential PET-MAD, with D3's dispersion, relaxed 32 placings, and has a work of separation of 0.95 J/m² for this one", "PbO ends, before relaxing and in one cell of its face, in Pb₂, O₂ at 0.6 Å, O₂ at 2.2 Å, Pb₂ at 2.7 Å", "Cu₃Au ends, before relaxing and in one cell of its face, in Cu₃Au, Cu₃Au at 2.2 Å"], "other_endings": [], "bonding": "shortest distance across 2.77 Å (Cu–Pb, the film's atom first); contacts within 1.17 times their covalent radii and 0.7 Å of both atoms' shortest: Cu–Pb 5.8 per nm² at 2.77–2.82 Å, Au–Pb 3.8 per nm² at 2.85–3.28 Å", "structure": {"cell_A": [[0.0, 5.502, 0.0], [-9.448, 0.0, 0.0], [0.0, 0.0, 48.0]], "symbols": "Pb Pb O O O O Pb Pb Pb Pb O O O O Pb Pb Pb Pb O O O O Pb Pb Pb Pb O O O O Pb Pb Pb Pb O O O O Pb Pb Pb Pb O O O O Pb Pb Pb Pb O O O O Pb Pb Pb Pb O O O O Pb Pb Cu Cu Cu Au Cu Cu Cu Au Cu Cu Cu Au Cu Cu Cu Au Cu Cu Cu Au Cu Cu Cu Au Cu Cu Cu Au Cu Cu Cu Au Cu Cu Cu Au Cu Cu Cu Au Cu Cu Cu Au Cu Cu Cu Au", "substrate_atoms": 64, "positions_from_the_learned_potential_A": [[-1.17, 2.79, 7.25], [-3.53, 5.42, 7.25], [-1.17, 4.98, 7.81], [-3.53, 3.23, 7.81], [-3.53, 0.49, 9.4], [-1.17, 2.22, 9.4], [-3.53, 2.67, 9.97], [-1.17, 0.04, 9.96], [-1.18, 2.81, 13.18], [-3.54, 5.44, 13.18], [-1.18, 5.0, 13.75], [-3.54, 3.25, 13.75], [-3.54, 0.5, 15.34], [-1.18, 2.25, 15.34], [-3.54, 2.69, 15.91], [-1.18, 0.06, 15.91], [-1.18, 2.81, 19.09], [-3.54, 5.44, 19.09], [-1.18, 5.0, 19.66], [-3.54, 3.25, 19.66], [-3.54, 0.5, 21.25], [-1.18, 2.25, 21.25], [-3.54, 2.69, 21.82], [-1.18, 0.06, 21.82], [-1.17, 2.95, 25.01], [-3.56, 0.08, 25.01], [-1.19, 5.14, 25.58], [-3.55, 3.39, 25.54], [-3.56, 0.63, 27.18], [-1.19, 2.39, 27.19], [-3.54, 2.82, 27.7], [-1.19, 0.2, 27.76], [-5.89, 2.79, 7.25], [-8.25, 5.42, 7.25], [-5.89, 4.98, 7.81], [-8.25, 3.23, 7.81], [-8.26, 0.49, 9.4], [-5.89, 2.22, 9.4], [-8.25, 2.67, 9.97], [-5.89, 0.04, 9.96], [-5.9, 2.81, 13.18], [-8.27, 5.44, 13.18], [-5.9, 5.0, 13.75], [-8.27, 3.25, 13.75], [-8.27, 0.5, 15.34], [-5.9, 2.25, 15.34], [-8.27, 2.69, 15.91], [-5.9, 0.06, 15.91], [-5.9, 2.81, 19.09], [-8.27, 5.44, 19.09], [-5.9, 5.0, 19.66], [-8.27, 3.25, 19.66], [-8.27, 0.5, 21.25], [-5.9, 2.25, 21.25], [-8.27, 2.69, 21.82], [-5.9, 0.06, 21.82], [-5.94, 2.95, 25.03], [-8.28, 0.1, 25.02], [-5.91, 5.14, 25.61], [-8.27, 3.41, 25.58], [-8.27, 0.67, 27.19], [-5.92, 2.41, 27.21], [-8.29, 2.85, 27.76], [-5.92, 0.22, 27.77], [-4.45, 5.0, 40.65], [-6.98, 0.97, 40.65], [-4.46, 2.44, 40.65], [-6.87, 3.72, 40.75], [-7.63, 5.07, 38.64], [-5.31, 3.72, 38.64], [-7.64, 2.37, 38.64], [-5.28, 0.97, 38.66], [-6.06, 2.34, 36.58], [-3.7, 0.97, 36.58], [-6.06, 5.09, 36.58], [-3.7, 3.72, 36.58], [-4.48, 5.1, 34.51], [-6.86, 0.96, 34.5], [-4.48, 2.35, 34.51], [-6.84, 3.72, 34.51], [-7.61, 5.08, 32.42], [-5.24, 3.74, 32.44], [-7.63, 2.34, 32.45], [-5.26, 0.98, 32.44], [-6.08, 2.44, 30.44], [-3.58, 0.98, 30.46], [-6.06, 5.04, 30.4], [-8.39, 0.96, 30.36], [-9.18, 2.25, 40.65], [-2.25, 3.72, 40.65], [-9.18, 5.19, 40.65], [-2.15, 0.97, 40.75], [-2.91, 2.32, 38.64], [-0.59, 0.97, 38.64], [-2.91, 5.12, 38.64], [-0.56, 3.72, 38.66], [-1.34, 5.1, 36.58], [-8.42, 3.72, 36.58], [-1.34, 2.34, 36.58], [-8.42, 0.97, 36.58], [-9.21, 2.35, 34.5], [-2.1, 3.72, 34.51], [-9.19, 5.1, 34.5], [-2.12, 0.96, 34.51], [-2.9, 2.37, 32.47], [-0.52, 0.97, 32.46], [-2.9, 5.07, 32.44], [-0.53, 3.73, 32.41], [-1.36, 5.19, 30.41], [-8.31, 3.71, 30.39], [-1.37, 2.25, 30.45], [-3.67, 3.73, 30.36]], "relaxed_positions_A": [[-1.17, 2.79, 7.25], [-3.53, 5.42, 7.25], [-1.17, 4.98, 7.81], [-3.53, 3.23, 7.81], [-3.53, 0.49, 9.4], [-1.17, 2.22, 9.4], [-3.53, 2.67, 9.97], [-1.17, 0.04, 9.96], [-1.18, 2.81, 13.18], [-3.54, 5.44, 13.18], [-1.18, 5.0, 13.75], [-3.54, 3.25, 13.75], [-3.54, 0.5, 15.34], [-1.18, 2.25, 15.34], [-3.54, 2.69, 15.91], [-1.18, 0.06, 15.91], [-1.18, 2.81, 19.09], [-3.54, 5.44, 19.09], [-1.18, 5.0, 19.66], [-3.54, 3.25, 19.66], [-3.54, 0.5, 21.25], [-1.18, 2.25, 21.25], [-3.54, 2.69, 21.82], [-1.18, 0.06, 21.82], [-1.19, 2.96, 24.99], [-3.57, 0.09, 24.99], [-1.22, 5.14, 25.55], [-3.57, 3.41, 25.52], [-3.58, 0.65, 27.15], [-1.22, 2.39, 27.16], [-3.57, 2.84, 27.68], [-1.21, 0.2, 27.73], [-5.89, 2.79, 7.25], [-8.25, 5.42, 7.25], [-5.89, 4.98, 7.81], [-8.25, 3.23, 7.81], [-8.26, 0.49, 9.4], [-5.89, 2.22, 9.4], [-8.25, 2.67, 9.97], [-5.89, 0.04, 9.96], [-5.9, 2.81, 13.18], [-8.27, 5.44, 13.18], [-5.9, 5.0, 13.75], [-8.27, 3.25, 13.75], [-8.27, 0.5, 15.34], [-5.9, 2.25, 15.34], [-8.27, 2.69, 15.91], [-5.9, 0.06, 15.91], [-5.9, 2.81, 19.09], [-8.27, 5.44, 19.09], [-5.9, 5.0, 19.66], [-8.27, 3.25, 19.66], [-8.27, 0.5, 21.25], [-5.9, 2.25, 21.25], [-8.27, 2.69, 21.82], [-5.9, 0.06, 21.82], [-5.95, 2.96, 25.01], [-8.29, 0.1, 25.0], [-5.94, 5.14, 25.58], [-8.3, 3.42, 25.56], [-8.3, 0.68, 27.15], [-5.94, 2.41, 27.17], [-8.31, 2.86, 27.74], [-5.94, 0.22, 27.74], [-4.42, 4.99, 40.68], [-6.94, 0.96, 40.67], [-4.42, 2.43, 40.68], [-6.84, 3.71, 40.78], [-7.6, 5.06, 38.66], [-5.28, 3.71, 38.66], [-7.6, 2.36, 38.66], [-5.25, 0.96, 38.68], [-6.03, 2.33, 36.6], [-3.67, 0.96, 36.6], [-6.03, 5.08, 36.6], [-3.67, 3.71, 36.6], [-4.45, 5.1, 34.55], [-6.81, 0.95, 34.54], [-4.46, 2.33, 34.54], [-6.81, 3.71, 34.54], [-7.59, 5.06, 32.46], [-5.23, 3.73, 32.48], [-7.61, 2.32, 32.49], [-5.24, 0.96, 32.46], [-6.06, 2.43, 30.49], [-3.56, 0.94, 30.49], [-6.04, 5.04, 30.43], [-8.37, 0.94, 30.4], [-9.14, 2.24, 40.68], [-2.22, 3.71, 40.67], [-9.15, 5.18, 40.68], [-2.11, 0.96, 40.78], [-2.88, 2.31, 38.66], [-0.55, 0.96, 38.66], [-2.88, 5.11, 38.66], [-0.53, 3.71, 38.68], [-1.3, 5.09, 36.6], [-8.39, 3.71, 36.6], [-1.3, 2.33, 36.6], [-8.39, 0.96, 36.6], [-9.18, 2.35, 34.54], [-2.07, 3.71, 34.55], [-9.17, 5.08, 34.54], [-2.09, 0.96, 34.54], [-2.89, 2.35, 32.5], [-0.5, 0.96, 32.49], [-2.88, 5.06, 32.48], [-0.51, 3.72, 32.44], [-1.34, 5.18, 30.44], [-8.29, 3.69, 30.43], [-1.34, 2.24, 30.49], [-3.65, 3.69, 30.4]], "largest_force_eV_per_A": 0.013}, "run_times": ["structure search with the learned potential PET-MAD and D3 (112 atoms): 194 s on 16 vCPUs (Intel Xeon).", "r²SCAN+rVV10 potentials and edges of a bulk crystal in our DFT code (8 atoms): 3 s on 16 vCPUs (AMD EPYC).", "HSE06 band edges of a bulk crystal in our DFT code (8 atoms): 5 s on 16 vCPUs (AMD EPYC).", "r²SCAN+rVV10 relaxation of a slab in our DFT code, 3 runs (48 to 112 atoms): 78 to 624 s each on 16 vCPUs (Intel Xeon).", "r²SCAN+rVV10 single point of a slab in our DFT code, 3 runs (48 to 112 atoms): 89 to 444 s each on 16 vCPUs (Intel Xeon)."]}